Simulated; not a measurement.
{"formula": "Al4As2O9", "space_group": "Pbam", "property": "Raman spectrum", "method": {"name": "harmonic modes at Γ, from force constants, Born charges and Raman tensors by perturbation theory in r²SCAN, with Placzek's formula for a powder's areas at 532 nm and 300 K, off resonance", "program": "The DFT code, with our own scripts for the modes, their symmetries and their areas", "known_error": "In our tests on 40 insulators, half of 110 measured Raman lines were met within 1.4%, and nine in ten within 7%; the line of largest area was the one that is measured strongest in 8 of 10 crystals (whose spectra we took from memory), and no efficiency was set against a measured one."}, "notes": ["Strongest means of largest area. Widths aren't calculated, and a narrow line may stand taller.", "Only a few kinds of bond are examined in naming a mode's motion, so it may also stretch others.", "The remaining notes are on the crystal's structure and ground state.", "The gap in r²SCAN is typically 20 to 30% too narrow, by our tests."], "values": {"lines_allowed_by_symmetry": 42, "strongest_line_cm-1": 390, "strongest_line_percent_of_area": 24, "strongest_line_efficiency_1e-9_per_cm_per_sr": 130, "total_efficiency_1e-9_per_cm_per_sr": 550, "lines": [{"frequency_cm-1": 138, "symmetry": "B3g", "area_percent_of_strongest": 2, "kinetic_energy_and_motion": "As 78%"}, {"frequency_cm-1": 140, "symmetry": "Ag", "area_percent_of_strongest": 25, "kinetic_energy_and_motion": "As 67%, O 31%"}, {"frequency_cm-1": 142, "symmetry": "B2g", "area_percent_of_strongest": 5, "kinetic_energy_and_motion": "As 76%"}, {"frequency_cm-1": 171, "symmetry": "B1g", "area_percent_of_strongest": "<1", "kinetic_energy_and_motion": "As 61%, O 37%"}, {"frequency_cm-1": 208, "symmetry": "Ag", "area_percent_of_strongest": 51, "kinetic_energy_and_motion": "As 91%"}, {"frequency_cm-1": 214, "symmetry": "B1g", "area_percent_of_strongest": "<1", "kinetic_energy_and_motion": "As 82%"}, {"frequency_cm-1": 221, "symmetry": "B3g", "area_percent_of_strongest": "<1", "kinetic_energy_and_motion": "O 73%, Al 26%"}, {"frequency_cm-1": 257, "symmetry": "B2g", "area_percent_of_strongest": "<1", "kinetic_energy_and_motion": "O 91%"}, {"frequency_cm-1": 270, "symmetry": "B2g", "area_percent_of_strongest": "<1", "kinetic_energy_and_motion": "Al 80%, O 19%"}, {"frequency_cm-1": 287, "symmetry": "B3g", "area_percent_of_strongest": "<1", "kinetic_energy_and_motion": "Al 79%, O 20%"}, {"frequency_cm-1": 303, "symmetry": "B1g", "area_percent_of_strongest": 1, "kinetic_energy_and_motion": "O 72%, As 24%"}, {"frequency_cm-1": 313, "symmetry": "Ag", "area_percent_of_strongest": 9, "kinetic_energy_and_motion": "O 79%, Al 18%"}, {"frequency_cm-1": 331, "symmetry": "B1g", "area_percent_of_strongest": 2, "kinetic_energy_and_motion": "Al 51%, O 48%"}, {"frequency_cm-1": 340, "symmetry": "Ag", "area_percent_of_strongest": 18, "kinetic_energy_and_motion": "O 46%, Al 45%"}, {"frequency_cm-1": 355, "symmetry": "B2g", "area_percent_of_strongest": 1, "kinetic_energy_and_motion": "Al 79%, O 17%"}, {"frequency_cm-1": 365, "symmetry": "B3g", "area_percent_of_strongest": "<1", "kinetic_energy_and_motion": "Al 66%, O 33%"}, {"frequency_cm-1": 390, "symmetry": "Ag", "area_percent_of_strongest": 100, "kinetic_energy_and_motion": "O 71%"}, {"frequency_cm-1": 392, "symmetry": "B1g", "area_percent_of_strongest": "<1", "kinetic_energy_and_motion": "O 75%, Al 23%"}, {"frequency_cm-1": 404, "symmetry": "Ag", "area_percent_of_strongest": 12, "kinetic_energy_and_motion": "O 98%"}, {"frequency_cm-1": 423, "symmetry": "B2g", "area_percent_of_strongest": "<1", "kinetic_energy_and_motion": "O 76%, Al 22%; stretches Al–O"}, {"frequency_cm-1": 429, "symmetry": "B3g", "area_percent_of_strongest": "<1", "kinetic_energy_and_motion": "O 88%; stretches Al–O"}, {"frequency_cm-1": 463, "symmetry": "B3g", "area_percent_of_strongest": "<1", "kinetic_energy_and_motion": "Al 62%, O 32%; stretches Al–O"}, {"frequency_cm-1": 469, "symmetry": "B2g", "area_percent_of_strongest": "<1", "kinetic_energy_and_motion": "Al 54%, O 42%; stretches Al–O"}, {"frequency_cm-1": 514, "symmetry": "B1g", "area_percent_of_strongest": 2, "kinetic_energy_and_motion": "O 89%"}, {"frequency_cm-1": 522, "symmetry": "B3g", "area_percent_of_strongest": "<1", "kinetic_energy_and_motion": "O 70%, Al 19%; stretches As–O"}, {"frequency_cm-1": 535, "symmetry": "Ag", "area_percent_of_strongest": 26, "kinetic_energy_and_motion": "Al 53%, O 43%"}, {"frequency_cm-1": 537, "symmetry": "B2g", "area_percent_of_strongest": 17, "kinetic_energy_and_motion": "O 78%; stretches As–O and Al–O"}, {"frequency_cm-1": 543, "symmetry": "Ag", "area_percent_of_strongest": 17, "kinetic_energy_and_motion": "O 51%, Al 43%"}, {"frequency_cm-1": 588, "symmetry": "B1g", "area_percent_of_strongest": "<1", "kinetic_energy_and_motion": "Al 63%, O 37%"}, {"frequency_cm-1": 607, "symmetry": "B2g", "area_percent_of_strongest": 1, "kinetic_energy_and_motion": "O 78%, Al 22%; stretches Al–O"}, {"frequency_cm-1": 618, "symmetry": "Ag", "area_percent_of_strongest": 19, "kinetic_energy_and_motion": "Al 90%; stretches Al–O"}, {"frequency_cm-1": 619, "symmetry": "B1g", "area_percent_of_strongest": 1, "kinetic_energy_and_motion": "Al 61%, O 32%; stretches Al–O"}, {"frequency_cm-1": 626, "symmetry": "B3g", "area_percent_of_strongest": "<1", "kinetic_energy_and_motion": "O 89%; stretches Al–O"}, {"frequency_cm-1": 659, "symmetry": "B3g", "area_percent_of_strongest": "<1", "kinetic_energy_and_motion": "O 81%, Al 18%; stretches Al–O"}, {"frequency_cm-1": 663, "symmetry": "B1g", "area_percent_of_strongest": 1, "kinetic_energy_and_motion": "Al 50%, O 49%; stretches Al–O"}, {"frequency_cm-1": 677, "symmetry": "B2g", "area_percent_of_strongest": 4, "kinetic_energy_and_motion": "O 88%; stretches Al–O"}, {"frequency_cm-1": 695, "symmetry": "B1g", "area_percent_of_strongest": "<1", "kinetic_energy_and_motion": "O 82%; stretches As–O and Al–O"}, {"frequency_cm-1": 712, "symmetry": "Ag", "area_percent_of_strongest": 58, "kinetic_energy_and_motion": "O 93%; stretches Al–O and As–O"}, {"frequency_cm-1": 786, "symmetry": "Ag", "area_percent_of_strongest": 39, "kinetic_energy_and_motion": "O 83%, Al 16%; stretches Al–O and As–O"}, {"frequency_cm-1": 823, "symmetry": "B1g", "area_percent_of_strongest": 4, "kinetic_energy_and_motion": "O 83%; stretches Al–O and As–O"}, {"frequency_cm-1": 878, "symmetry": "Ag", "area_percent_of_strongest": 2, "kinetic_energy_and_motion": "O 86%; stretches Al–O"}, {"frequency_cm-1": 908, "symmetry": "B1g", "area_percent_of_strongest": "<1", "kinetic_energy_and_motion": "O 83%, Al 17%; stretches Al–O"}], "optical_modes_by_where_symmetry_allows_them": {"Raman": "12Ag + 12B1g + 9B2g + 9B3g", "infrared": "8B1u + 14B2u + 14B3u", "neither Raman nor infrared": "9Au"}, "mean_electronic_permittivity": 3.36}, "structure": {"cell": {"a": 7.679, "b": 7.884, "c": 5.58}, "sites": [["Al", "4e", 0, 0, 0.2423], ["Al", "4g", 0.1519, 0.3413, 0], ["As", "4h", 0.1951, 0.6901, 0.5], ["O", "2c", 0, 0.5, 0], ["O", "4g", 0.1286, 0.9046, 0], ["O", "4h", 0.1385, 0.9143, 0.5], ["O", "8i", 0.1438, 0.2037, 0.2607]], "relaxed_in": "r²SCAN", "starting_structure": "a guess, made by putting other elements into another crystal's structure, and relaxing or resizing it with learned potentials"}, "ground_state": {"method": "r²SCAN", "program": "dft", "energy_above_hull_meV_per_atom": 0, "magnetic_order": "none"}, "notes_on_the_results": {"notes": ["In the vibration at 390 cm⁻¹, with the largest move of an atom taken as 0.1 Å, the first-order changes of length include −0.01 to +0.02 Å for Al–O (1.71 to 1.95 Å long, and changing most at 1.82) and +0.01 to +0.05 Å for As–O (1.82 Å long).", "For the three strongest lines, the sites with at least 15% of the kinetic energy are: O3 (54%) in the Ag line at 390 cm⁻¹; O3 (76%) and O4 (17%) in the Ag line at 712 cm⁻¹; As (91%) in the Ag line at 208 cm⁻¹. An element's sites are numbered in the structure's order.", "A separate calculation of its harmonic spectrum, by frozen waves, found no imaginary mode at its own wavevectors."]}, "run_times": {"this_property": ["r²SCAN DFPT Γ-point phonons, permittivity and Born charges with their ground state (30 atoms, 24 k-points, further k-points of its own for the field's response): 57 s on 16 vCPUs (AMD EPYC).", "r²SCAN DFPT Raman tensors and χ⁽²⁾ with their ground state (30 atoms, 12 k-points, 36-point k-mesh for the density and further k-points of its own for the field's response): 97 s on 16 vCPUs (AMD EPYC).", "Together these used 41 vCPU-minutes."]}}